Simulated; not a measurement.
{"series": "Substitutional Ru at the 1/2⟨110⟩ 60° dislocation in fcc elements", "what_changes": "the host", "about": "These values are gathered from the members' own records, and the series may have further members that aren't given here. A pair of members is compared in the methods that have both. The methods disagree on it if two put it in opposite orders, each by more than any stated margin, and it's otherwise too close to tell if one is within that margin. Signs are counted likewise. A percentage is null where the mean size is within the margin. Agreement between methods doesn't show that they're right.", "quantities": [{"quantity": "the binding energy at the best place found, in eV (positive for attraction)", "methods_and_checks": ["Plane-wave PAW DFT, on periodic arrays of dislocations 1 to 4 nm apart. PBEsol relaxed the structures, or RPBE those of Fe, Co and Ni, and the other methods are single points. This kind of calculation narrowly missed its check against measurements. r²SCAN gave 9 of 13 bindings within a factor of 1.5 (median error 18%), while H in Al, N in Fe, O in Ta and Ag in Al were 36 to 70% too weak. Differences between like cases had 13 of 16 signs right, but a median error of 53%, where 50% was allowed. That covers only the hosts Al, Fe, Ni, Cu, Ag, Ta and W."], "members": [{"member": "Al", "PBEsol": 0.25, "r²SCAN": 0.21, "RPBE": 0.24}, {"member": "Cu", "PBEsol": 0.08, "r²SCAN": 0.07, "RPBE": 0.03}, {"member": "Rh", "note": "Its record lists doubts.", "PBEsol": 0.01, "r²SCAN": 0.01, "RPBE": 0.02}, {"member": "Ir", "PBEsol": 0.08, "r²SCAN": 0.08, "RPBE": 0.07}, {"member": "Pt", "note": "Its record lists doubts.", "PBEsol": 0.01, "r²SCAN": -0.01, "RPBE": 0.01}, {"member": "Au", "note": "Its record lists doubts.", "PBEsol": 0.0, "r²SCAN": 0.03, "RPBE": 0.03}], "agreement": {"margin": 0.03, "all methods": {"on_each_member's_sign": {"agree": 2, "disagree": 0, "too_close_to_tell": 4}, "on_each_pair's_order": {"agree": 8, "disagree": 0, "too_close_to_tell": 7}}, "r²SCAN against PBEsol": {"on_each_member's_sign": {"agree": 3, "disagree": 0, "too_close_to_tell": 3}, "on_each_pair's_order": {"agree": 11, "disagree": 0, "too_close_to_tell": 4}, "mean_difference": -0.00667, "mean_absolute_difference_as_percent_of_the_mean_size": 23.3, "mean_absolute_difference_in_changes_between_members_as_percent_of_their_mean_size": 27.5}, "RPBE against PBEsol": {"on_each_member's_sign": {"agree": 2, "disagree": 0, "too_close_to_tell": 4}, "on_each_pair's_order": {"agree": 8, "disagree": 0, "too_close_to_tell": 7}, "mean_difference": -0.005, "mean_absolute_difference_as_percent_of_the_mean_size": 25.6, "mean_absolute_difference_in_changes_between_members_as_percent_of_their_mean_size": 30.7}}}]}